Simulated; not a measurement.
{"material": "Fm-3m Al(100) on I-42d MgGeAs₂(110)", "family": "metals on semiconductors and insulators", "design": {"substrate": "MgGeAs2", "film": "Al", "fit": 1}, "method": "One abrupt interface between two stoichiometric slabs in vacuum, at 0 K, with the film strained to the substrate. Indices are on the axes of each space group's standard setting. Each crystal was relaxed beforehand in r²SCAN+rVV10 in VASP. The learned potential PET-MAD ranked its faces and endings, and with D3 chose the arrangement, and but for magnetic metals and some other magnets set the film's thinning and inner displacements and each slab's far face, which DFT holds as they are. r²SCAN+rVV10 in our DFT code (PAW, 480 eV, dipole correction) relaxed up to 6 Å on each side of the interface, and the same atoms of each slab alone, for up to three pairs of endings. The values are those of the pair with the highest work of separation less the cost of its two cuts, which is the potential's less what the bare slabs gain in DFT. Band edges are those of the unstrained bulk crystals in HSE06, plus any spin–orbit shift from r²SCAN in VASP, lined up by the atoms' potentials in each slab's middle, and followed to the interface along any field there.", "check_against_measurements": {"summary": "The barriers were compared with published measurements on 249 pairs, whatever face was measured and with a pair's two barriers related by its measured gap, and were 0.45 eV off for electrons and 0.53 for holes (root mean square), with the largest misses on wide gaps. Their differences between two substrates under one metal beat predicting none, though for electrons only narrowly without the gaps of over 5 eV, but those between two metals on one substrate didn't: they were 0.44 eV off against 0.38, though 70% of those measured at 0.2 eV or more had the right sign. The works were compared with those of 62 pairs, mostly from liquid drops on ceramics or glass and then raised by 28% (the median by which the solid metals' calculated surface energies exceed their liquids' measured surface tensions), and were 0.76 J/m² too high on average, most of all on nitrides, SiC and diamond, and their differences were worse than predicting none (1.04 against 0.54 J/m²). The dipole is unchecked. Where two metals' barriers were calculated to differ by 0.65 eV or more, the measured difference was typically a third of that, so a ranking of metals is the calculation's, and may not hold in real contacts. The 25 electron barriers that were calculated at 0.6 eV or less, with 1.5 eV or more for holes, were 0.5 eV too low on average. About a fifth of the library was added after this comparison: most of its magnets, ordered alloys and semimetals, every crystal of over 24 atoms, and those with Pr, Nd or a noble gas. Eleven electron barriers with those metals, seven of them Cr's, were then 0.77 eV off, or 0.43 without Cr on BN, which was 2.2 eV too low. Three more were stopped unfinished.", "properties": {"electron barrier": {"bar": "missed, with an error in a change of substrate of 0.63 eV, against a bar of 0.40 and 1.31 for predicting no change", "least_change_taken_as_resolved": "0.65 eV"}, "hole barrier": {"bar": "missed, with an error in a change of substrate of 0.80 eV, against a bar of 0.40 and 1.71 for predicting no change", "least_change_taken_as_resolved": "0.8 eV"}}, "failed": {"a barrier's change between two metals on one substrate": "an error of 0.44 eV, against a bar of 0.40 and 0.38 for predicting no change", "work of separation": "an error in a change of 1.04 J/m², against a bar of 0.45 and 0.54 for predicting no change"}}, "warnings": ["Nothing tests how far the two crystals would react in time, or whether this interface could be grown. Other faces, endings or oxygen contents can give very different values."], "caution": "Some of these results are doubtful; see the notes after them.", "substrate": {"formula": "MgGeAs2", "space_group": "I-42d", "lattice_lengths_A": [5.944, 5.944, 11.071], "face": "(110)", "cells_in_the_ending": 1, "outer_planes_before_relaxing": "MgGeAs₂, MgGeAs₂ at 2.2 Å", "on_the_relaxed_bare_face": "each element's outermost atom lies at a depth of 0.0 Å for As, 0.8 Å for Mg and 0.9 Å for Ge", "hse06_gap_eV": 1.51, "r2scan_rvv10_gap_without_spin_orbit_coupling_eV": 1.25, "spin_orbit_coupling_included": true, "bare_ionisation_energy_eV": 5.35, "bare_electron_affinity_eV": 3.84}, "film": {"formula": "Al", "space_group": "Fm-3m", "lattice_lengths_A": [3.978, 3.978, 3.978], "face": "(100)", "cells_in_the_ending": 1, "outer_planes_before_relaxing": "Al, Al at 2.0 Å", "note": "The lattice lengths are the unstrained crystal's, and the bare levels the strained film's.", "bare_work_function_eV": 4.3}, "fit": "12 cells of Al(100) on 2 of MgGeAs₂(110), with [011] along [1-10], in 93.1 Å² and 160 atoms; the film is strained by −0.4% and −1.6% in the plane and +1.2% along its normal", "values": {"electron_barrier_eV": 0.65, "hole_barrier_eV": 0.87, "work_of_separation_J_per_m2": 1.11, "shortest_distance_across_A": 2.44, "interface_dipole_eV": -0.18}, "standard_errors": {}, "definitions": {"electron_barrier_eV": "The substrate's conduction edge less the Fermi level.", "hole_barrier_eV": "The Fermi level less the substrate's valence edge.", "work_of_separation_J_per_m2": "The energy to part the interface into two relaxed slabs, with the film still strained.", "shortest_distance_across_A": "The shortest distance between an atom of the substrate and one of the film.", "interface_dipole_eV": "How far joining raises the film's levels against the substrate's, from where a common vacuum level puts them."}, "search": ["the learned potential PET-MAD, with D3's dispersion, relaxed 32 placings, and has a work of separation of 1.24 J/m² for this one", "MgGeAs₂ ends, before relaxing and in one cell of its face, in MgGeAs₂, MgGeAs₂ at 2.2 Å"], "other_endings": [], "bonding": "shortest distance across 2.44 Å (Al–As, the film's atom first); contacts within 1.17 times their covalent radii and 0.7 Å of both atoms' shortest: Al–As 6.4 per nm² at 2.44–2.79 Å, Al–Ge 2.1 per nm² at 2.52–2.56 Å, Al–Mg 2.1 per nm² at 2.82–2.85 Å", "structure": {"cell_A": [[5.084, 6.695, 0.0], [-8.817, 6.695, 0.0], [0.0, 0.0, 48.0]], "symbols": "As Mg Ge As As Mg Ge As As Mg Ge As As Mg Ge As As Mg Ge As As Mg Ge As As Mg Ge As As Mg Ge As As Mg Ge As As Mg Ge As As Mg Ge As As Mg Ge As As Mg Ge As As Mg Ge As As Mg Ge As As Mg Ge As As Mg Ge As As Mg Ge As As Mg Ge As As Mg Ge As As Mg Ge As As Mg Ge As Al Al Al Al Al Al Al Al Al Al Al Al Al Al Al Al Al Al Al Al Al Al Al Al Al Al Al Al Al Al Al Al Al Al Al Al Al Al Al Al Al Al Al Al Al Al Al Al Al Al Al Al Al Al Al Al Al Al Al Al Al Al Al Al Al Al Al Al Al Al Al Al", "substrate_atoms": 88, "positions_from_the_learned_potential_A": [[-6.35, 7.33, 7.02], [-6.0, 9.78, 7.8], [-1.38, 6.54, 7.89], [-3.6, 10.88, 7.4], [-2.93, 7.57, 9.4], [1.56, 6.7, 9.42], [-0.91, 3.31, 9.52], [1.39, 4.11, 9.69], [-3.94, 10.78, 11.54], [-1.88, 6.69, 11.65], [-6.25, 10.05, 11.66], [-6.37, 7.61, 11.72], [1.5, 4.27, 13.65], [-0.93, 3.35, 13.75], [1.61, 6.7, 13.75], [-3.03, 7.45, 13.86], [-6.51, 7.45, 15.75], [-6.28, 10.04, 15.85], [-1.87, 6.7, 15.85], [-3.84, 10.96, 15.96], [-2.91, 7.61, 17.85], [1.61, 6.7, 17.95], [-0.93, 3.35, 17.95], [1.38, 4.1, 18.06], [-3.96, 10.8, 19.95], [-1.87, 6.7, 20.06], [-6.28, 10.04, 20.06], [-6.38, 7.61, 20.16], [1.5, 4.27, 22.05], [-0.93, 3.35, 22.16], [1.61, 6.7, 22.16], [-3.03, 7.45, 22.26], [-6.49, 7.43, 24.18], [-6.27, 10.03, 24.24], [-1.88, 6.69, 24.26], [-3.83, 10.94, 24.41], [-2.88, 7.61, 26.3], [1.61, 6.71, 26.3], [-0.92, 3.34, 26.35], [1.36, 4.15, 26.41], [-3.87, 10.76, 28.48], [0.01, 0.04, 28.39], [2.48, 3.54, 28.48], [-6.41, 7.78, 28.63], [0.6, 7.33, 7.02], [0.95, 9.78, 7.8], [-8.33, 6.54, 7.89], [-1.73, 4.19, 7.4], [-1.06, 0.88, 9.4], [-5.39, 6.7, 9.42], [-2.78, 10.01, 9.52], [-0.48, 10.81, 9.69], [-2.07, 4.09, 11.54], [5.07, 6.69, 11.65], [-4.39, 3.35, 11.66], [0.58, 7.61, 11.72], [-5.45, 4.27, 13.65], [-2.8, 10.04, 13.75], [-5.34, 6.7, 13.75], [3.92, 7.45, 13.86], [0.44, 7.45, 15.75], [0.68, 10.04, 15.85], [-3.73, 13.39, 15.85], [-1.97, 4.27, 15.96], [-1.04, 0.92, 17.85], [-5.34, 6.7, 17.95], [-2.8, 10.04, 17.95], [-0.49, 10.8, 18.06], [-2.1, 4.1, 19.95], [-3.73, 13.39, 20.06], [0.68, 10.04, 20.06], [0.57, 7.61, 20.16], [-5.45, 4.27, 22.05], [-2.8, 10.04, 22.16], [-5.34, 6.7, 22.16], [3.92, 7.45, 22.26], [0.42, 7.48, 24.14], [-4.42, 3.37, 24.26], [-3.71, 13.37, 24.24], [-1.98, 4.26, 24.37], [-1.05, 0.91, 26.22], [-5.35, 6.74, 26.42], [-2.74, 10.04, 26.4], [-0.46, 10.83, 26.5], [-2.13, 4.08, 28.38], [-1.71, 6.7, 28.43], [0.59, 9.95, 28.52], [0.88, 7.47, 28.68], [-5.52, 5.32, 40.98], [-2.38, 11.73, 38.93], [-5.52, 5.32, 36.9], [-2.39, 11.74, 34.88], [-5.5, 5.32, 32.9], [-2.41, 11.8, 30.87], [-3.31, 3.64, 40.98], [-0.18, 10.06, 38.93], [-3.31, 3.64, 36.9], [-0.16, 10.06, 34.86], [-3.28, 3.64, 32.78], [-0.24, 10.19, 30.89], [-1.11, 1.97, 40.98], [2.02, 8.39, 38.93], [-1.11, 1.97, 36.9], [2.03, 8.38, 34.85], [-1.1, 1.97, 32.89], [2.0, 8.32, 30.85], [-7.72, 6.99, 40.98], [4.23, 6.71, 38.93], [-7.72, 6.99, 36.9], [4.23, 6.71, 34.88], [-7.7, 6.99, 32.85], [4.15, 6.71, 31.01], [-3.82, 7.55, 40.98], [-5.77, 7.27, 38.93], [-3.82, 7.55, 36.9], [-5.78, 7.28, 34.89], [-3.81, 7.55, 32.92], [-5.59, 7.17, 30.85], [-1.62, 5.87, 40.98], [-3.57, 5.6, 38.93], [-1.62, 5.87, 36.9], [-3.56, 5.59, 34.88], [-1.6, 5.86, 32.89], [-3.41, 5.62, 30.87], [0.59, 4.2, 40.98], [-1.36, 3.92, 38.93], [0.58, 4.2, 36.9], [-1.38, 3.92, 34.89], [0.57, 4.17, 32.87], [-1.23, 3.77, 30.71], [-6.03, 9.22, 40.98], [0.84, 2.25, 38.93], [-6.03, 9.22, 36.9], [0.85, 2.25, 34.86], [-6.02, 9.21, 32.75], [0.86, 2.07, 30.74], [-2.13, 9.78, 40.98], [-4.08, 9.5, 38.93], [-2.13, 9.78, 36.9], [-4.08, 9.5, 34.87], [-2.15, 9.83, 32.89], [-4.02, 9.56, 30.79], [0.08, 8.11, 40.98], [-1.87, 7.83, 38.93], [0.07, 8.11, 36.9], [-1.86, 7.83, 34.89], [0.06, 8.14, 32.83], [-1.94, 7.89, 30.99], [2.28, 6.43, 40.98], [0.33, 6.15, 38.93], [2.28, 6.43, 36.9], [0.33, 6.16, 34.88], [2.22, 6.43, 32.87], [0.22, 6.14, 30.86], [-4.33, 11.45, 40.98], [2.53, 4.48, 38.93], [-4.33, 11.45, 36.9], [2.53, 4.46, 34.86], [-4.36, 11.45, 32.85], [2.4, 4.49, 30.85]], "relaxed_positions_A": [[-6.35, 7.33, 7.02], [-6.0, 9.78, 7.8], [-1.38, 6.54, 7.89], [-3.6, 10.88, 7.4], [-2.93, 7.57, 9.4], [1.56, 6.7, 9.42], [-0.91, 3.31, 9.52], [1.39, 4.11, 9.69], [-3.94, 10.78, 11.54], [-1.88, 6.69, 11.65], [-6.25, 10.05, 11.66], [-6.37, 7.61, 11.72], [1.5, 4.27, 13.65], [-0.93, 3.35, 13.75], [1.61, 6.7, 13.75], [-3.03, 7.45, 13.86], [-6.51, 7.45, 15.75], [-6.28, 10.04, 15.85], [-1.87, 6.7, 15.85], [-3.84, 10.96, 15.96], [-2.91, 7.61, 17.85], [1.61, 6.7, 17.95], [-0.93, 3.35, 17.95], [1.38, 4.1, 18.06], [-3.96, 10.8, 19.95], [-1.87, 6.7, 20.06], [-6.28, 10.04, 20.06], [-6.38, 7.61, 20.16], [1.5, 4.27, 22.05], [-0.93, 3.35, 22.16], [1.61, 6.7, 22.16], [-3.03, 7.45, 22.26], [-6.48, 7.42, 24.18], [-6.27, 10.02, 24.24], [-1.88, 6.67, 24.26], [-3.84, 10.94, 24.37], [-2.87, 7.59, 26.29], [1.6, 6.7, 26.29], [-0.93, 3.34, 26.35], [1.35, 4.14, 26.38], [-3.88, 10.75, 28.42], [0.04, 0.01, 28.38], [2.47, 3.58, 28.47], [-6.41, 7.81, 28.67], [0.6, 7.33, 7.02], [0.95, 9.78, 7.8], [-8.33, 6.54, 7.89], [-1.73, 4.19, 7.4], [-1.06, 0.88, 9.4], [-5.39, 6.7, 9.42], [-2.78, 10.01, 9.52], [-0.48, 10.81, 9.69], [-2.07, 4.09, 11.54], [5.07, 6.69, 11.65], [-4.39, 3.35, 11.66], [0.58, 7.61, 11.72], [-5.45, 4.27, 13.65], [-2.8, 10.04, 13.75], [-5.34, 6.7, 13.75], [3.92, 7.45, 13.86], [0.44, 7.45, 15.75], [0.68, 10.04, 15.85], [-3.73, 13.39, 15.85], [-1.97, 4.27, 15.96], [-1.04, 0.92, 17.85], [-5.34, 6.7, 17.95], [-2.8, 10.04, 17.95], [-0.49, 10.8, 18.06], [-2.1, 4.1, 19.95], [-3.73, 13.39, 20.06], [0.68, 10.04, 20.06], [0.57, 7.61, 20.16], [-5.45, 4.27, 22.05], [-2.8, 10.04, 22.16], [-5.34, 6.7, 22.16], [3.92, 7.45, 22.26], [0.41, 7.48, 24.13], [-4.42, 3.38, 24.26], [-3.72, 13.36, 24.24], [-1.98, 4.25, 24.35], [-1.05, 0.9, 26.22], [-5.36, 6.72, 26.46], [-2.75, 10.02, 26.35], [-0.48, 10.81, 26.47], [-2.18, 4.11, 28.36], [-1.67, 6.71, 28.43], [0.55, 9.95, 28.51], [0.95, 7.45, 28.71], [-5.51, 5.32, 41.0], [-2.38, 11.74, 38.95], [-5.51, 5.32, 36.92], [-2.39, 11.74, 34.89], [-5.49, 5.32, 32.93], [-2.41, 11.8, 30.91], [-3.3, 3.65, 41.0], [-0.17, 10.07, 38.95], [-3.31, 3.65, 36.92], [-0.16, 10.07, 34.88], [-3.27, 3.66, 32.78], [-0.24, 10.22, 30.89], [-1.1, 1.98, 41.0], [2.03, 8.39, 38.95], [-1.1, 1.98, 36.92], [2.04, 8.4, 34.84], [-1.1, 2.0, 32.89], [2.03, 8.35, 30.88], [-7.71, 7.0, 41.0], [4.24, 6.72, 38.95], [-7.71, 7.0, 36.92], [4.23, 6.71, 34.88], [-7.7, 7.01, 32.87], [4.16, 6.69, 31.03], [-3.81, 7.56, 41.0], [-5.76, 7.28, 38.95], [-3.82, 7.56, 36.92], [-5.77, 7.29, 34.87], [-3.82, 7.57, 32.91], [-5.61, 7.18, 30.89], [-1.61, 5.88, 41.0], [-3.56, 5.6, 38.95], [-1.61, 5.88, 36.92], [-3.56, 5.59, 34.89], [-1.61, 5.86, 32.89], [-3.43, 5.63, 30.88], [0.59, 4.21, 41.0], [-1.36, 3.93, 38.95], [0.59, 4.21, 36.92], [-1.37, 3.93, 34.9], [0.56, 4.18, 32.88], [-1.23, 3.83, 30.7], [-6.02, 9.23, 41.0], [0.85, 2.26, 38.95], [-6.02, 9.23, 36.92], [0.86, 2.27, 34.87], [-6.03, 9.22, 32.76], [0.83, 2.11, 30.75], [-2.12, 9.79, 41.0], [-4.07, 9.51, 38.95], [-2.12, 9.79, 36.92], [-4.08, 9.5, 34.86], [-2.14, 9.84, 32.9], [-4.02, 9.58, 30.78], [0.08, 8.11, 41.0], [-1.87, 7.84, 38.95], [0.08, 8.11, 36.92], [-1.86, 7.84, 34.89], [0.07, 8.15, 32.83], [-1.94, 7.93, 30.99], [2.29, 6.44, 41.0], [0.34, 6.16, 38.95], [2.29, 6.44, 36.92], [0.34, 6.16, 34.87], [2.23, 6.42, 32.87], [0.23, 6.17, 30.86], [-4.32, 11.46, 41.0], [2.54, 4.49, 38.95], [-4.33, 11.46, 36.92], [2.54, 4.48, 34.87], [-4.36, 11.44, 32.86], [2.39, 4.49, 30.86]], "largest_force_eV_per_A": 0.023}, "notes_on_the_results": {"known_limit": "Against measurements of liquid metals on crystals with a gap, this method's works of separation did worse than predicting no change. They are those of ideal, clean faces, and can be many times the measured ones, above all on diamond, SiC and nitrides. Our DFT code often warns that a k-mesh, which is shifted off Γ, lacks the crystal's symmetry. For 107 bulk crystals with that warning, the HSE06 gaps were within 0.1 eV of VASP's. Its effect on the slabs is untested. "}, "run_times": ["structure search with the learned potential PET-MAD and D3 (160 atoms): 168 s on 16 vCPUs (Intel Xeon).", "r²SCAN+rVV10 potentials and edges of a bulk crystal in our DFT code (8 atoms): 6 s on 16 vCPUs (AMD EPYC).", "HSE06 band edges of a bulk crystal in our DFT code (8 atoms): 21 s on 16 vCPUs (AMD EPYC).", "r²SCAN+rVV10 relaxation of a slab in our DFT code, 3 runs (72 to 160 atoms): 36 to 377 s each on 16 vCPUs (AMD EPYC).", "r²SCAN+rVV10 single point of a slab in our DFT code, 3 runs (72 to 160 atoms): 47 to 316 s each on 16 vCPUs (AMD EPYC, Intel Xeon)."]}